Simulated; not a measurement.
{"series": "Li in conducting carbides, between the sites", "what_changes": "the host", "about": "These values are gathered from the members' own records, and the series may have further members that aren't given here. A pair of members is compared in the methods that have both. The methods disagree on it if two put it in opposite orders, each by more than any stated margin, and it's otherwise too close to tell if one is within that margin. Signs are counted likewise. A percentage is null where the mean size is within the margin. Agreement between methods doesn't show that they're right.", "quantities": [{"quantity": "the solution energy from the guest's element, in eV", "methods_and_checks": ["Calculated in the DFT code at 0 K, at r²SCAN's structures, which began from a learned potential's search. The other methods are single points. These solution energies haven't been checked against measurements."], "members": [{"member": "TiC", "r²SCAN": 3.76, "PBEsol": 3.87, "RPBE": 3.81, "optB86b-vdW": 3.8}, {"member": "Ti₂AlC", "r²SCAN": 1.12, "PBEsol": 1.11, "RPBE": 1.11, "optB86b-vdW": 1.09}, {"member": "Ti₃SiC₂", "r²SCAN": 1.27, "PBEsol": 1.31, "RPBE": 1.28, "optB86b-vdW": 1.34}, {"member": "V₂AlC", "r²SCAN": 2.73, "PBEsol": 2.66, "RPBE": 2.6, "optB86b-vdW": 2.58}, {"member": "ZrC", "r²SCAN": 3.13, "PBEsol": 3.22, "RPBE": 3.26, "optB86b-vdW": 3.2}, {"member": "NbC", "note": "Its own record lists a doubt.", "r²SCAN": 3.79, "PBEsol": 3.89, "RPBE": 3.89, "optB86b-vdW": 3.82}, {"member": "Mo₂C", "r²SCAN": 2.95, "PBEsol": 2.96, "RPBE": 2.97, "optB86b-vdW": 2.88}, {"member": "hexagonal MoC", "r²SCAN": 2.38, "PBEsol": 2.4, "RPBE": 2.5, "optB86b-vdW": 2.37}, {"member": "HfC", "r²SCAN": 3.57, "PBEsol": 3.64, "RPBE": 3.64, "optB86b-vdW": 3.6}, {"member": "TaC", "r²SCAN": 4.44, "PBEsol": 4.45, "RPBE": 4.48, "optB86b-vdW": 4.38}, {"member": "Ta₂AlC", "r²SCAN": 1.6, "PBEsol": 1.54, "RPBE": 1.59, "optB86b-vdW": 1.54}, {"member": "Ta₂C", "r²SCAN": 3.72, "PBEsol": 3.49, "RPBE": 3.57, "optB86b-vdW": 3.52}, {"member": "WC", "r²SCAN": 2.54, "PBEsol": 2.56, "RPBE": 2.67, "optB86b-vdW": 2.55}, {"member": "W₂C", "r²SCAN": 2.76, "PBEsol": 2.72, "RPBE": 2.79, "optB86b-vdW": 2.62}], "agreement": {"margin": 0.05, "all methods": {"on_each_member's_sign": {"agree": 14, "disagree": 0}, "on_each_pair's_order": {"agree": 86, "disagree": 2, "too_close_to_tell": 3}}, "PBEsol against r²SCAN": {"on_each_member's_sign": {"agree": 14, "disagree": 0}, "on_each_pair's_order": {"agree": 87, "disagree": 1, "too_close_to_tell": 3}, "mean_difference": 0.00429, "mean_absolute_difference_as_percent_of_the_mean_size": 2.2, "mean_absolute_difference_in_changes_between_members_as_percent_of_their_mean_size": 8.2}, "RPBE against r²SCAN": {"on_each_member's_sign": {"agree": 14, "disagree": 0}, "on_each_pair's_order": {"agree": 86, "disagree": 2, "too_close_to_tell": 3}, "mean_difference": 0.0286, "mean_absolute_difference_as_percent_of_the_mean_size": 2.5, "mean_absolute_difference_in_changes_between_members_as_percent_of_their_mean_size": 8.3}, "optB86b-vdW against r²SCAN": {"on_each_member's_sign": {"agree": 14, "disagree": 0}, "on_each_pair's_order": {"agree": 86, "disagree": 1, "too_close_to_tell": 4}, "mean_difference": -0.0336, "mean_absolute_difference_as_percent_of_the_mean_size": 2.4, "mean_absolute_difference_in_changes_between_members_as_percent_of_their_mean_size": 8.4}}}, {"quantity": "the migration barrier as an interstitial, along the easiest direction, in eV", "methods_and_checks": ["Calculated in the DFT code at 0 K, at r²SCAN's structures, which began from a learned potential's search. The other methods are single points. Interstitials' barriers in compounds haven't been checked against measurements."], "members": [{"member": "TiC", "r²SCAN": 1.56, "PBEsol": 1.55, "RPBE": 1.44, "optB86b-vdW": 1.53}, {"member": "Ti₂AlC", "r²SCAN": 0.46, "PBEsol": 0.48, "RPBE": 0.44, "optB86b-vdW": 0.47}, {"member": "Ti₃SiC₂", "r²SCAN": 0.3, "PBEsol": 0.35, "RPBE": 0.3, "optB86b-vdW": 0.36}, {"member": "V₂AlC", "note": "Its own record lists a doubt.", "r²SCAN": 0.72, "PBEsol": 0.71, "RPBE": 0.63, "optB86b-vdW": 0.67}, {"member": "ZrC", "r²SCAN": 1.45, "PBEsol": 1.46, "RPBE": 1.36, "optB86b-vdW": 1.45}, {"member": "NbC", "note": "Its own record lists a doubt.", "r²SCAN": 1.65, "PBEsol": 1.72, "RPBE": 1.58, "optB86b-vdW": 1.67}, {"member": "Mo₂C", "r²SCAN": 1.47, "PBEsol": 1.58, "RPBE": 1.46, "optB86b-vdW": 1.5}, {"member": "hexagonal MoC", "r²SCAN": 3.96, "PBEsol": 3.56, "RPBE": 3.51, "optB86b-vdW": 3.68}, {"member": "HfC", "r²SCAN": 1.6, "PBEsol": 1.61, "RPBE": 1.5, "optB86b-vdW": 1.58}, {"member": "TaC", "r²SCAN": 1.84, "PBEsol": 1.94, "RPBE": 1.79, "optB86b-vdW": 1.88}, {"member": "Ta₂AlC", "r²SCAN": 0.64, "PBEsol": 0.65, "RPBE": 0.59, "optB86b-vdW": 0.62}, {"member": "Ta₂C", "r²SCAN": 2.55, "PBEsol": 2.62, "RPBE": 2.54, "optB86b-vdW": 2.53}, {"member": "WC", "r²SCAN": 5.45, "PBEsol": 4.94, "RPBE": 4.94, "optB86b-vdW": 5.06}, {"member": "W₂C", "r²SCAN": 1.74, "PBEsol": 1.85, "RPBE": 1.71, "optB86b-vdW": 1.79}], "agreement": {"margin": 0.05, "all methods": {"on_each_member's_sign": {"agree": 14, "disagree": 0}, "on_each_pair's_order": {"agree": 85, "disagree": 0, "too_close_to_tell": 6}}, "PBEsol against r²SCAN": {"on_each_member's_sign": {"agree": 14, "disagree": 0}, "on_each_pair's_order": {"agree": 86, "disagree": 0, "too_close_to_tell": 5}, "mean_difference": -0.0264, "mean_absolute_difference_as_percent_of_the_mean_size": 5.9, "mean_absolute_difference_in_changes_between_members_as_percent_of_their_mean_size": 11.8}, "RPBE against r²SCAN": {"on_each_member's_sign": {"agree": 14, "disagree": 0}, "on_each_pair's_order": {"agree": 85, "disagree": 0, "too_close_to_tell": 6}, "mean_difference": -0.114, "mean_absolute_difference_as_percent_of_the_mean_size": 6.3, "mean_absolute_difference_in_changes_between_members_as_percent_of_their_mean_size": 10.2}, "optB86b-vdW against r²SCAN": {"on_each_member's_sign": {"agree": 14, "disagree": 0}, "on_each_pair's_order": {"agree": 86, "disagree": 0, "too_close_to_tell": 5}, "mean_difference": -0.0429, "mean_absolute_difference_as_percent_of_the_mean_size": 4.0, "mean_absolute_difference_in_changes_between_members_as_percent_of_their_mean_size": 8.3}}}]}